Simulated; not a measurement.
{"title": "Ordered monolayers of R–SO₃H (R = octyl) on bare Co(0001)", "method": "Plane-wave PAW DFT in VASP 6.6.1, at 0 K with no vibrations. rev-vdW-DF2 relaxed the structures, and r²SCAN+rVV10, optB88-vdW and BEEF-vdW are single points on those. The three vdW-DFs use VASP's recommended PAW datasets at 500 eV, and r²SCAN+rVV10 harder ones at 600 eV. The single points have real-space projectors, a dipole correction and on a metal a finer mesh of k-points than the relaxations. Smearing is Gaussian, of 0.15 eV on a metal and otherwise 0.03, and energies are extrapolated to none. At each density, rigid molecules with extended chains were packed from random starts, the learned potential PET-MAD-S with D3 relaxed and varied the best of those, and DFT relaxed the lowest few. The free molecule is the lowest of up to four conformers, with its chain extended. The face is a ferromagnet, with collinear spins.", "known_errors": "This kind of calculation missed our marks against measured monolayers, each of which was compared at its measured density, or else at the one with the lowest energy per molecule. For 33 layers the change of work function was off by 0.5 to 0.6 eV (69 to 87%, by the functional), mostly too negative, which is about as poor as guessing one value. Only 8 of those were measured from a clean face, and there rev-vdW-DF2 was off by 0.4 eV (56%). The tilts of 22 were off by 23° (109%), mostly too large. The thicknesses of 13 were off by 18%, and the densities of 18 by 19%, both mostly too small. The energies are unchecked. A second, harder search of 55 random layers found a packing over 0.1 eV lower for 3 of them, by up to 0.3 eV (16%). It moved their changes of work function, which depend strongly on the packing, by about 0.14 eV (12%) on average, and by up to 1.6 eV. Finer k-points moved 16 layers' energies by at most 0.02 eV (0.3% on average). The layer is a perfect crystal with at most three molecules in its cell, on a flat face. So small a cell can space the heads unevenly, which overstates a layer's crowding. A real layer has disordered chains, domains and pinholes, and may rebuild the face, as thiolates do on Cu, Ag and Au by binding adatoms. The search started from the stated form of the head, with acidic protons free to move, so another form may be lower. No barrier to forming the layer, or to its falling apart, was calculated. The energies leave out the entropy that a gas loses on binding, and any solvent, so they don't by themselves say which density forms. ", "face": {"name": "bare Co(0001)", "made": "The slab was cut from the bulk crystal, with 4 atomic layers. The lowest 2 are held at the bulk's places. It keeps the lattice constants of r²SCAN+rVV10, and was relaxed again in each layer's own cell."}, "molecule": {"formula": "C₈H₁₈O₃S", "smiles": "OS(=O)(=O)CCCCCCCC", "R": "octyl"}, "equation": "R–SO₃H → RSO₃* + ½ H₂", "notation": "* marks what is on the face, and a negative energy is downhill from the clean face and the gas. A tilt is from the face's normal, and the thickness runs from the clean face's highest atom to each molecule's highest, both other than H, and is averaged over the cell's molecules. The change of work function is that of the vacuum level over the face, against that under the slab. The change of moment is the whole cell's spin less the clean slab's, and is uncertain by about 0.2 μB, a third of a thiolate's.", "layers": [{"molecules_per_nm²": 4.76, "area_per_molecule_Å²": 21.0, "molecules_in_the_cell": 1, "k_points": "8×10, and 6×7 in r²SCAN+rVV10", "energy_of_the_equation_per_molecule_eV": {"rev-vdW-DF2": -1.88, "r²SCAN+rVV10": -2.02, "optB88-vdW": -2.32, "BEEF-vdW": -1.33}, "energy_per_area_in_rev-vdW-DF2_eV_per_nm²": -8.9, "change_of_work_function_eV": {"rev-vdW-DF2": -0.82, "r²SCAN+rVV10": -0.8, "optB88-vdW": -0.76, "BEEF-vdW": -0.61}, "change_of_moment_per_molecule_μB": {"rev-vdW-DF2": 0.1, "r²SCAN+rVV10": 0.3, "optB88-vdW": 0.1, "BEEF-vdW": 0.1}, "work_function_of_the_clean_slab_eV": {"rev-vdW-DF2": 5.23, "r²SCAN+rVV10": 5.11, "optB88-vdW": 5.23, "BEEF-vdW": 5.14}, "tilt_of_each_tail_degrees": [35], "thickness_Å": 11.5, "gauche_bonds_within_the_cell's_tails": 0, "each_molecule's_bonds_to_the_face_Å": ["O–Co 1.99, O–Co 2.01"], "packings_relaxed_with_the_potential": 77, "DFT's_other_packings_above_it_eV_per_molecule": [0.07, 0.25]}, {"molecules_per_nm²": 3.81, "area_per_molecule_Å²": 26.3, "molecules_in_the_cell": 1, "k_points": "7×10, and 5×7 in r²SCAN+rVV10", "energy_of_the_equation_per_molecule_eV": {"rev-vdW-DF2": -1.81, "r²SCAN+rVV10": -1.98, "optB88-vdW": -2.23, "BEEF-vdW": -1.27}, "energy_per_area_in_rev-vdW-DF2_eV_per_nm²": -6.9, "change_of_work_function_eV": {"rev-vdW-DF2": -0.54, "r²SCAN+rVV10": -0.59, "optB88-vdW": -0.48, "BEEF-vdW": -0.37}, "change_of_moment_per_molecule_μB": {"rev-vdW-DF2": 0.1, "r²SCAN+rVV10": 0.4, "optB88-vdW": 0.0, "BEEF-vdW": 0.1}, "work_function_of_the_clean_slab_eV": {"rev-vdW-DF2": 5.22, "r²SCAN+rVV10": 5.11, "optB88-vdW": 5.23, "BEEF-vdW": 5.14}, "tilt_of_each_tail_degrees": [50], "thickness_Å": 9.7, "gauche_bonds_within_the_cell's_tails": 0, "each_molecule's_bonds_to_the_face_Å": ["O–Co 1.99, O–Co 2.00"], "packings_relaxed_with_the_potential": 78, "DFT's_other_packings_above_it_eV_per_molecule": [0.04, 0.05]}, {"molecules_per_nm²": 3.17, "area_per_molecule_Å²": 31.5, "molecules_in_the_cell": 1, "k_points": "7×9, and 5×6 in r²SCAN+rVV10", "energy_of_the_equation_per_molecule_eV": {"rev-vdW-DF2": -1.83, "r²SCAN+rVV10": -1.92, "optB88-vdW": -2.21, "BEEF-vdW": -1.42}, "energy_per_area_in_rev-vdW-DF2_eV_per_nm²": -5.8, "change_of_work_function_eV": {"rev-vdW-DF2": -0.01, "r²SCAN+rVV10": -0.06, "optB88-vdW": 0.05, "BEEF-vdW": 0.16}, "change_of_moment_per_molecule_μB": {"rev-vdW-DF2": 0.0, "r²SCAN+rVV10": 0.5, "optB88-vdW": 0.0, "BEEF-vdW": 0.1}, "work_function_of_the_clean_slab_eV": {"rev-vdW-DF2": 5.23, "r²SCAN+rVV10": 5.14, "optB88-vdW": 5.23, "BEEF-vdW": 5.14}, "tilt_of_each_tail_degrees": [51], "thickness_Å": 8.9, "gauche_bonds_within_the_cell's_tails": 0, "each_molecule's_bonds_to_the_face_Å": ["O–Co 1.97, O–Co 2.00"], "packings_relaxed_with_the_potential": 80, "DFT's_other_packings_above_it_eV_per_molecule": [0.09]}], "between_the_densities": {"molecules_per_nm²_with_the_lowest_energy_per_molecule": {"rev-vdW-DF2": 4.76, "r²SCAN+rVV10": 4.76, "optB88-vdW": 4.76, "BEEF-vdW": 3.17}, "one_density_is_within_0.05_eV_of_the_lowest_in_every_method": false, "energy_of_each_added_molecule_eV": {"from 3.17 to 3.81 per nm²": {"rev-vdW-DF2": -1.7, "r²SCAN+rVV10": -2.3, "optB88-vdW": -2.3, "BEEF-vdW": -0.6}, "from 3.81 to 4.76 per nm²": {"rev-vdW-DF2": -2.1, "r²SCAN+rVV10": -2.2, "optB88-vdW": -2.7, "BEEF-vdW": -1.6}}, "note": "An added molecule's energy is a small difference between two layers, which magnifies their errors several times."}, "structure_of_one_layer": {"molecules_per_nm²": 4.76, "cell_Å": [[-4.927, 0.0, 0.0], [0.0, -4.267, 0.0], [0.0, 0.0, 36.0]], "atoms_Å": ["Co -3.69 -0.71 1.00 held", "Co -2.46 -1.42 3.00 held", "Co -3.70 -0.72 5.03", "Co -2.45 -1.42 6.92", "Co -1.23 -0.71 1.00 held", "Co 0.00 -1.42 3.00 held", "Co -1.21 -0.70 5.05", "Co 0.03 -1.42 7.05", "Co -2.46 -2.84 1.00 held", "Co -1.23 -3.56 3.00 held", "Co -2.45 -2.85 5.02", "Co -1.25 -3.56 7.03", "Co 0.00 -2.84 1.00 held", "Co -3.69 -3.56 3.00 held", "Co -0.01 -2.83 5.06", "Co -3.69 -3.56 6.93", "O 0.25 -1.65 9.04", "S -0.73 -2.43 9.88", "O -1.66 -1.61 10.64", "O -1.45 -3.42 9.01", "C 0.26 -3.36 11.04", "C 0.73 -2.52 12.23", "C 1.61 -3.34 13.18", "C 2.22 -2.50 14.30", "C 3.07 -3.33 15.27", "C 3.72 -2.50 16.38", "C 4.56 -3.34 17.35", "C 5.22 -2.53 18.46", "H -0.41 -4.18 11.36", "H 1.10 -3.79 10.47", "H -0.15 -2.12 12.77", "H 1.31 -1.66 11.86", "H 2.42 -3.82 12.60", "H 1.01 -4.16 13.61", "H 1.41 -2.00 14.87", "H 2.83 -1.70 13.86", "H 3.87 -3.85 14.69", "H 2.45 -4.12 15.72", "H 4.36 -1.72 15.93", "H 2.94 -1.96 16.94", "H 3.91 -4.11 17.80", "H 5.33 -3.88 16.78", "H 5.83 -3.17 19.12", "H 5.87 -1.74 18.05", "H 4.46 -2.03 19.10"]}, "run_times": ["rev-vdW-DF2 relaxation of a molecule in VASP, with the learned potential PET-MAD-S choosing the steps, 2 runs (30 atoms): 287 to 395 s each on 32 vCPUs (AMD EPYC).", "single points of a molecule in VASP, in rev-vdW-DF2, optB88-vdW, BEEF-vdW (30 atoms): 355 s on 32 vCPUs (AMD EPYC).", "single points of a molecule in VASP, in r²SCAN+rVV10 (30 atoms): 346 s on 32 vCPUs (AMD EPYC).", "rev-vdW-DF2 relaxation of a molecule in VASP, with the learned potential PET-MAD-S choosing the steps (2 atoms): 160 s on 8 vCPUs (AMD EPYC).", "single points of a molecule in VASP, in rev-vdW-DF2, optB88-vdW, BEEF-vdW (2 atoms): 206 s on 8 vCPUs (AMD EPYC).", "single points of a molecule in VASP, in r²SCAN+rVV10 (2 atoms): 183 s on 8 vCPUs (AMD EPYC).", "search over packings with the learned potential PET-MAD-S and D3, 3 runs (45 to 53 atoms): 159 to 432 s each on 16 vCPUs (AMD EPYC, Intel Xeon).", "rev-vdW-DF2 relaxation in VASP, with the learned potential PET-MAD-S choosing the steps, 14 runs (16 to 49 atoms): 913 to 8,622 s each on 16 vCPUs (AMD EPYC, Intel Xeon).", "single points in VASP, in rev-vdW-DF2, optB88-vdW, BEEF-vdW, with spin, 8 runs (16 to 53 atoms): 1,405 to 4,810 s each on 32 vCPUs (AMD EPYC, Intel Xeon).", "single points in VASP, in r²SCAN+rVV10, with spin, 6 runs (16 to 53 atoms): 3,676 to 10,380 s each on 32 vCPUs (AMD EPYC).", "rev-vdW-DF2 relaxation in VASP, with the learned potential PET-MAD-S choosing the steps, 3 runs (53 atoms): 2,986 to 3,850 s each on 32 vCPUs (AMD EPYC)."]}